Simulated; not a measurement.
{"material": "P-62m SrAs(10-10) on P3₁21 Te(10-10)", "family": "junctions of semiconductors and insulators", "design": {"substrate": "Te", "film": "SrAs", "fit": 1}, "method": "One abrupt interface between two stoichiometric slabs in vacuum, at 0 K, with the film strained to the substrate. Indices are on the axes of each space group's standard setting. Each crystal was relaxed beforehand in r²SCAN+rVV10 in VASP. The learned potential PET-MAD ranked its faces and endings, and with D3 chose the arrangement, and but for magnetic metals and some other magnets set the film's thinning and inner displacements and each slab's far face, which DFT holds as they are. r²SCAN+rVV10 in our DFT code (PAW, 480 eV, dipole correction) relaxed up to 6 Å on each side of the interface, and the same atoms of each slab alone, for up to three pairs of endings. The values are those of the pair with the highest work of separation less the cost of its two cuts, which is the potential's less what the bare slabs gain in DFT. Band edges are those of the unstrained bulk crystals in HSE06, plus any spin–orbit shift from r²SCAN in VASP, lined up by the atoms' potentials in each slab's middle, and followed to the interface along any field there.", "check_against_measurements": {"summary": "The valence offsets were compared with published measurements on 103 pairs, whatever face was measured, and the conduction offsets on 40, many of them derived from measured gaps. They were 0.91 and 0.93 eV off (root mean square). Half of the valence offsets were within 0.38 eV, but 19 missed by over 1 eV, and the worst by 3.9 eV. Sorted afterwards, those with a face that is said to be made neutral by a partly filled plane, or with a warning of a field, did no better than predicting no change, and those with a gap of over 6 eV were about 1.2 eV off. The work and the dipole are unchecked. About a fifth of the library was added after this comparison: most of its magnets, ordered alloys and semimetals, every crystal of over 24 atoms, and those with Pr, Nd or a noble gas.", "properties": {"valence offset": {"bar": "missed, with a mean error in a change of 0.92 eV, against a bar of 0.35 and 1.76 for predicting no change", "least_change_taken_as_resolved": "0.95 eV"}, "conduction offset": {"bar": "missed, with a mean error in a change of 0.70 eV, against a bar of 0.35 and 1.42 for predicting no change", "least_change_taken_as_resolved": "0.95 eV"}}}, "warnings": ["Nothing tests how far the two crystals would react in time, or whether this interface could be grown. Other faces, endings or oxygen contents can give very different values."], "caution": "Some of these results are doubtful; see the notes after them.", "substrate": {"formula": "Te", "space_group": "P3_121", "lattice_lengths_A": [4.467, 4.467, 5.95], "face": "(10-10)", "cells_in_the_ending": 1, "outer_planes_before_relaxing": "Te, Te at 1.0 Å, Te at 2.1 Å", "hse06_gap_eV": 0.41, "r2scan_rvv10_gap_without_spin_orbit_coupling_eV": 0.34, "spin_orbit_coupling_included": true, "bare_ionisation_energy_eV": 4.71, "bare_electron_affinity_eV": 4.3}, "film": {"formula": "SrAs", "space_group": "P-62m", "lattice_lengths_A": [8.263, 8.263, 6.242], "face": "(10-10)", "cells_in_the_ending": 1, "outer_planes_before_relaxing": "SrAs₂, Sr at 0.3 Å, Sr₂As₂ at 2.5 Å", "on_the_relaxed_bare_face": "each element's outermost atom lies at a depth of 0.0 Å for As and 0.0 Å for Sr", "note": "The lattice lengths are the unstrained crystal's, and the bare levels the strained film's.", "hse06_gap_eV": 0.57, "r2scan_rvv10_gap_without_spin_orbit_coupling_eV": 0.3, "spin_orbit_coupling_included": true, "bare_ionisation_energy_eV": 3.26, "bare_electron_affinity_eV": 2.69}, "fit": "3 cells of SrAs(10-10) on 6 of Te(10-10), with [1-21-3] along [2-42-3], in 159.5 Å² and 252 atoms; the film is strained by +3.7% and −0.6% in the plane and −1.1% along its normal", "values": {"valence_offset_eV": -0.46, "conduction_offset_eV": -0.3, "work_of_separation_J_per_m2": 0.98, "shortest_distance_across_A": 2.68, "interface_dipole_eV": -1.9, "alignment": "staggered (type II), with the lower conduction edge in SrAs and the higher valence edge in Te"}, "standard_errors": {"valence_offset_eV": 0.2, "conduction_offset_eV": 0.2, "interface_dipole_eV": 0.2}, "definitions": {"valence_offset_eV": "The film's valence edge less the substrate's.", "conduction_offset_eV": "The film's conduction edge less the substrate's.", "work_of_separation_J_per_m2": "The energy to part the interface into two relaxed slabs, with the film still strained.", "shortest_distance_across_A": "The shortest distance between an atom of the substrate and one of the film.", "interface_dipole_eV": "How far joining raises the film's levels against the substrate's, from where a common vacuum level puts them.", "standard_errors": "Rough allowances for tied endings, a field in a slab, charge in r²SCAN's bands or a semimetal's gap on the k-mesh. They aren't statistical, and leave out the method's own error."}, "search": ["the learned potential PET-MAD, with D3's dispersion, relaxed 32 placings, and has a work of separation of 1.05 J/m² for this one", "Te ends, before relaxing and in one cell of its face, in Te, Te at 1.0 Å, Te at 2.1 Å", "SrAs ends, before relaxing and in one cell of its face, in SrAs₂, Sr at 0.3 Å, Sr₂As₂ at 2.5 Å"], "other_endings": [], "bonding": "shortest distance across 2.68 Å (As–Te, the film's atom first); contacts within 1.17 times their covalent radii and 0.7 Å of both atoms' shortest: As–Te 3.8 per nm² at 2.68–2.96 Å, Sr–Te 10.7 per nm² at 3.14–3.75 Å", "structure": {"cell_A": [[8.933, 5.95, 0.0], [-8.933, 11.901, 0.0], [0.0, 0.0, 64.0]], "symbols": "Te Te Te Te Te Te Te Te Te Te Te Te Te Te Te Te Te Te Te Te Te Te Te Te Te Te Te Te Te Te Te Te Te Te Te Te Te Te Te Te Te Te Te Te Te Te Te Te Te Te Te Te Te Te Te Te Te Te Te Te Te Te Te Te Te Te Te Te Te Te Te Te Te Te Te Te Te Te Te Te Te Te Te Te Te Te Te Te Te Te Te Te Te Te Te Te Te Te Te Te Te Te Te Te Te Te Te Te Sr As As Sr Sr Sr As As Sr As As Sr Sr As As Sr Sr Sr As As Sr As As Sr Sr As As Sr Sr Sr As As Sr As As Sr Sr As As Sr Sr Sr As As Sr As As Sr Sr As As Sr Sr Sr As As Sr As As Sr Sr As As Sr Sr Sr As As Sr As As Sr Sr As As Sr Sr Sr As As Sr As As Sr Sr As As Sr Sr Sr As As Sr As As Sr Sr As As Sr Sr Sr As As Sr As As Sr Sr As As Sr Sr Sr As As Sr As As Sr Sr As As Sr Sr Sr As As Sr As As Sr Sr As As Sr Sr Sr As As Sr As As Sr", "substrate_atoms": 108, "positions_from_the_learned_potential_A": [[-1.72, 5.84, 7.25], [-3.4, 7.85, 8.16], [-1.65, 9.83, 9.27], [-3.89, 5.94, 11.17], [-1.18, 7.93, 12.18], [-3.87, 9.92, 13.21], [-1.64, 5.95, 15.03], [-3.42, 7.93, 16.05], [-1.64, 9.92, 17.08], [-3.87, 5.95, 18.89], [-1.18, 7.93, 19.92], [-3.87, 9.92, 20.95], [-1.64, 5.95, 22.76], [-3.42, 7.93, 23.79], [-1.69, 9.9, 24.85], [3.97, 11.81, 27.85], [-1.41, 7.64, 27.31], [-3.95, 9.49, 28.95], [-1.72, 11.79, 7.25], [-3.4, 13.8, 8.16], [-1.65, 15.78, 9.27], [-3.89, 11.89, 11.17], [-1.18, 13.88, 12.18], [5.06, 3.97, 13.21], [-1.64, 11.9, 15.03], [-3.42, 13.88, 16.05], [-1.64, 15.87, 17.08], [-3.87, 11.9, 18.89], [-1.18, 13.88, 19.92], [5.06, 3.97, 20.95], [-1.64, 11.9, 22.76], [-3.42, 13.88, 23.79], [-1.69, 15.94, 24.89], [-4.95, 12.78, 26.92], [-2.48, 14.03, 27.79], [4.64, 3.88, 29.14], [-6.18, 11.79, 7.25], [1.07, 1.9, 8.16], [2.82, 3.88, 9.27], [-8.36, 11.89, 11.17], [-5.65, 13.88, 12.18], [0.59, 3.97, 13.21], [-6.11, 11.9, 15.03], [1.05, 1.98, 16.05], [2.83, 3.97, 17.08], [-8.34, 11.9, 18.89], [-5.65, 13.88, 19.92], [0.59, 3.97, 20.95], [-6.11, 11.9, 22.76], [1.05, 1.98, 23.79], [2.93, 3.91, 24.75], [-8.46, 11.77, 26.52], [-6.0, 12.71, 29.52], [1.25, 3.8, 28.1], [2.75, 5.84, 7.25], [1.07, 7.85, 8.16], [2.82, 9.83, 9.27], [0.57, 5.94, 11.17], [3.28, 7.93, 12.18], [0.59, 9.92, 13.21], [2.83, 5.95, 15.03], [1.05, 7.93, 16.05], [2.83, 9.92, 17.08], [0.59, 5.95, 18.89], [3.28, 7.93, 19.92], [0.59, 9.92, 20.95], [2.83, 5.95, 22.76], [1.05, 7.93, 23.79], [2.81, 9.95, 24.81], [0.63, 6.04, 26.44], [3.53, 8.04, 28.05], [0.11, 11.14, 29.7], [2.75, 11.79, 7.25], [1.07, 13.8, 8.16], [-6.12, 9.83, 9.27], [0.57, 11.89, 11.17], [-5.65, 7.93, 12.18], [0.59, 15.87, 13.21], [2.83, 11.9, 15.03], [1.05, 13.88, 16.05], [-6.11, 9.92, 17.08], [0.59, 11.9, 18.89], [-5.65, 7.93, 19.92], [0.59, 15.87, 20.95], [2.83, 11.9, 22.76], [1.05, 13.88, 23.79], [-6.17, 9.95, 24.81], [0.1, 12.18, 27.15], [2.2, 13.97, 27.74], [-0.41, 16.27, 29.16], [7.22, 5.84, 7.25], [5.54, 7.85, 8.16], [-1.65, 3.88, 9.27], [5.04, 5.94, 11.17], [-1.18, 1.98, 12.18], [5.06, 9.92, 13.21], [7.29, 5.95, 15.03], [5.52, 7.93, 16.05], [-1.64, 3.97, 17.08], [5.06, 5.95, 18.89], [-1.18, 1.98, 19.92], [5.06, 9.92, 20.95], [7.29, 5.95, 22.76], [5.52, 7.93, 23.79], [-1.67, 4.01, 24.85], [5.13, 6.13, 26.84], [-1.25, 1.82, 27.51], [-2.55, 3.97, 29.85], [-2.66, 4.05, 56.75], [-2.25, 10.4, 56.68], [1.34, 9.22, 56.62], [1.6, 6.28, 56.54], [0.11, 2.41, 54.34], [-0.9, 8.63, 54.42], [-3.15, 6.22, 54.51], [-0.75, 5.45, 54.56], [1.49, 6.08, 52.22], [3.73, 8.36, 52.07], [7.24, 7.22, 52.07], [-2.48, 4.4, 51.92], [-0.99, 8.37, 49.86], [-3.72, 6.38, 49.7], [-0.2, 5.23, 49.7], [0.0, 2.11, 49.55], [1.59, 6.33, 47.35], [-2.4, 4.64, 47.35], [4.29, 8.19, 47.35], [6.69, 7.42, 47.35], [0.0, 2.11, 45.14], [-3.72, 6.38, 44.99], [-0.2, 5.23, 44.99], [-0.99, 8.37, 44.84], [-2.48, 4.4, 42.78], [-2.23, 10.35, 42.63], [1.28, 9.2, 42.63], [1.49, 6.08, 42.47], [0.1, 2.37, 40.27], [-0.91, 8.61, 40.27], [-3.15, 6.2, 40.27], [-0.76, 5.43, 40.27], [1.49, 6.08, 38.06], [3.73, 8.36, 37.91], [7.24, 7.22, 37.91], [-2.48, 4.4, 37.76], [-0.99, 8.37, 35.7], [-3.72, 6.38, 35.55], [-0.2, 5.23, 35.55], [0.0, 2.11, 35.39], [1.55, 6.35, 33.2], [-2.64, 4.58, 33.24], [4.24, 8.09, 33.13], [6.68, 7.47, 33.25], [-0.02, 1.74, 30.69], [-3.94, 7.04, 30.04], [-0.62, 5.34, 31.11], [-1.09, 8.33, 30.46], [0.32, 11.98, 56.75], [0.73, 0.49, 56.68], [-4.62, 11.2, 56.62], [-4.36, 8.26, 56.54], [3.09, 10.34, 54.34], [-6.85, 10.62, 54.42], [-0.17, 14.15, 54.51], [2.23, 13.38, 54.56], [-4.46, 8.06, 52.22], [-2.23, 10.35, 52.07], [1.28, 9.2, 52.07], [0.5, 12.33, 51.92], [-6.95, 10.35, 49.86], [-0.74, 14.32, 49.7], [2.77, 13.17, 49.7], [2.98, 10.04, 49.55], [-4.37, 8.32, 47.35], [0.58, 12.58, 47.35], [-1.66, 10.17, 47.35], [0.73, 9.4, 47.35], [2.98, 10.04, 45.14], [-0.74, 14.31, 44.99], [2.77, 13.17, 44.99], [-6.95, 10.35, 44.84], [0.5, 12.34, 42.78], [-8.18, 12.33, 42.63], [-4.67, 11.18, 42.63], [-4.46, 8.06, 42.47], [3.08, 10.3, 40.27], [-6.86, 10.6, 40.27], [-0.17, 14.14, 40.27], [2.22, 13.37, 40.27], [-4.46, 8.06, 38.06], [-2.23, 10.35, 37.91], [1.28, 9.2, 37.91], [0.5, 12.33, 37.76], [-6.95, 10.35, 35.7], [-0.74, 14.32, 35.55], [2.77, 13.17, 35.55], [2.98, 10.04, 35.39], [-4.16, 8.6, 33.57], [0.58, 12.52, 33.09], [-1.59, 10.18, 33.14], [0.76, 9.35, 33.09], [3.02, 9.99, 30.69], [-0.98, 14.5, 31.17], [3.36, 12.78, 31.76], [-6.67, 9.75, 30.82], [-5.63, 13.97, 56.75], [3.71, 8.42, 56.68], [7.29, 7.23, 56.62], [-1.38, 16.2, 56.54], [-2.87, 12.32, 54.34], [5.06, 6.65, 54.42], [2.81, 4.24, 54.51], [-3.72, 15.36, 54.56], [-1.48, 15.99, 52.22], [-8.18, 12.33, 52.07], [-4.67, 11.18, 52.07], [3.48, 2.42, 51.92], [4.96, 6.38, 49.86], [2.24, 4.4, 49.7], [-3.18, 15.15, 49.7], [-2.97, 12.03, 49.55], [-1.39, 16.25, 47.35], [3.56, 2.66, 47.35], [-7.62, 12.16, 47.35], [-5.22, 11.38, 47.35], [-2.97, 12.03, 45.14], [2.24, 4.4, 44.99], [-3.18, 15.15, 44.99], [4.96, 6.38, 44.84], [3.48, 2.42, 42.78], [3.73, 8.36, 42.63], [7.24, 7.22, 42.63], [-1.48, 15.99, 42.47], [-2.88, 12.28, 40.27], [5.05, 6.63, 40.27], [2.8, 4.22, 40.27], [-3.73, 15.35, 40.27], [-1.48, 15.99, 38.06], [-8.18, 12.33, 37.91], [-4.67, 11.18, 37.91], [3.48, 2.42, 37.76], [4.96, 6.38, 35.7], [2.24, 4.4, 35.55], [-3.18, 15.15, 35.55], [-2.97, 12.03, 35.39], [-1.26, 16.49, 33.48], [3.39, 2.6, 33.2], [-7.56, 12.13, 33.14], [-5.19, 11.42, 33.24], [-2.98, 12.11, 30.78], [1.56, 4.4, 30.67], [-3.22, 15.33, 31.51], [5.33, 6.67, 30.51]], "relaxed_positions_A": [[-1.72, 5.84, 7.25], [-3.4, 7.85, 8.16], [-1.65, 9.83, 9.27], [-3.89, 5.94, 11.17], [-1.18, 7.93, 12.18], [-3.87, 9.92, 13.21], [-1.64, 5.95, 15.03], [-3.42, 7.93, 16.05], [-1.64, 9.92, 17.08], [-3.87, 5.95, 18.89], [-1.18, 7.93, 19.92], [-3.87, 9.92, 20.95], [-1.64, 5.95, 22.76], [-3.42, 7.93, 23.79], [-1.68, 9.89, 24.83], [3.97, 11.71, 27.86], [-1.41, 7.68, 27.32], [-3.98, 9.48, 28.91], [-1.72, 11.79, 7.25], [-3.4, 13.8, 8.16], [-1.65, 15.78, 9.27], [-3.89, 11.89, 11.17], [-1.18, 13.88, 12.18], [5.06, 3.97, 13.21], [-1.64, 11.9, 15.03], [-3.42, 13.88, 16.05], [-1.64, 15.87, 17.08], [-3.87, 11.9, 18.89], [-1.18, 13.88, 19.92], [5.06, 3.97, 20.95], [-1.64, 11.9, 22.76], [-3.42, 13.88, 23.79], [-1.72, 15.94, 24.87], [-4.83, 12.69, 26.87], [-2.33, 13.92, 27.71], [4.63, 3.95, 28.81], [-6.18, 11.79, 7.25], [1.07, 1.9, 8.16], [2.82, 3.88, 9.27], [-8.36, 11.89, 11.17], [-5.65, 13.88, 12.18], [0.59, 3.97, 13.21], [-6.11, 11.9, 15.03], [1.05, 1.98, 16.05], [2.83, 3.97, 17.08], [-8.34, 11.9, 18.89], [-5.65, 13.88, 19.92], [0.59, 3.97, 20.95], [-6.11, 11.9, 22.76], [1.05, 1.98, 23.79], [2.91, 3.92, 24.72], [-8.45, 11.83, 26.56], [-5.89, 12.82, 29.47], [1.25, 3.82, 28.05], [2.75, 5.84, 7.25], [1.07, 7.85, 8.16], [2.82, 9.83, 9.27], [0.57, 5.94, 11.17], [3.28, 7.93, 12.18], [0.59, 9.92, 13.21], [2.83, 5.95, 15.03], [1.05, 7.93, 16.05], [2.83, 9.92, 17.08], [0.59, 5.95, 18.89], [3.28, 7.93, 19.92], [0.59, 9.92, 20.95], [2.83, 5.95, 22.76], [1.05, 7.93, 23.79], [2.82, 9.96, 24.8], [0.66, 6.13, 26.4], [3.71, 8.14, 28.05], [0.15, 11.16, 29.74], [2.75, 11.79, 7.25], [1.07, 13.8, 8.16], [-6.12, 9.83, 9.27], [0.57, 11.89, 11.17], [-5.65, 7.93, 12.18], [0.59, 15.87, 13.21], [2.83, 11.9, 15.03], [1.05, 13.88, 16.05], [-6.11, 9.92, 17.08], [0.59, 11.9, 18.89], [-5.65, 7.93, 19.92], [0.59, 15.87, 20.95], [2.83, 11.9, 22.76], [1.05, 13.88, 23.79], [-6.12, 9.91, 24.79], [0.12, 12.11, 27.15], [2.25, 13.91, 27.72], [-0.32, 16.33, 28.97], [7.22, 5.84, 7.25], [5.54, 7.85, 8.16], [-1.65, 3.88, 9.27], [5.04, 5.94, 11.17], [-1.18, 1.98, 12.18], [5.06, 9.92, 13.21], [7.29, 5.95, 15.03], [5.52, 7.93, 16.05], [-1.64, 3.97, 17.08], [5.06, 5.95, 18.89], [-1.18, 1.98, 19.92], [5.06, 9.92, 20.95], [7.29, 5.95, 22.76], [5.52, 7.93, 23.79], [-1.65, 4.04, 24.81], [5.18, 6.08, 26.89], [-1.06, 2.0, 27.57], [-2.52, 3.96, 29.91], [-2.64, 4.06, 56.77], [-2.23, 10.42, 56.71], [1.35, 9.23, 56.65], [1.61, 6.29, 56.56], [0.13, 2.42, 54.36], [-0.88, 8.64, 54.44], [-3.13, 6.23, 54.53], [-0.73, 5.46, 54.59], [1.51, 6.09, 52.25], [3.74, 8.38, 52.09], [7.25, 7.23, 52.09], [-2.47, 4.41, 51.94], [-0.98, 8.38, 49.88], [-3.7, 6.39, 49.73], [-0.19, 5.24, 49.73], [0.02, 2.12, 49.57], [1.6, 6.35, 47.37], [-2.38, 4.66, 47.37], [4.31, 8.2, 47.37], [6.7, 7.43, 47.37], [0.02, 2.12, 45.17], [-3.7, 6.39, 45.01], [-0.19, 5.24, 45.01], [-0.98, 8.38, 44.86], [-2.47, 4.41, 42.8], [-2.21, 10.36, 42.65], [1.3, 9.21, 42.65], [1.51, 6.09, 42.5], [0.11, 2.38, 40.29], [-0.89, 8.62, 40.29], [-3.14, 6.22, 40.29], [-0.74, 5.44, 40.29], [1.51, 6.09, 38.09], [3.74, 8.38, 37.93], [7.25, 7.23, 37.93], [-2.47, 4.41, 37.78], [-0.98, 8.38, 35.72], [-3.7, 6.39, 35.57], [-0.19, 5.24, 35.57], [0.02, 2.12, 35.42], [1.55, 6.37, 33.23], [-2.62, 4.6, 33.25], [4.25, 8.12, 33.17], [6.69, 7.49, 33.29], [-0.02, 1.68, 30.73], [-3.94, 7.02, 30.02], [-0.6, 5.4, 31.1], [-1.09, 8.37, 30.45], [0.34, 12.0, 56.77], [0.74, 0.5, 56.71], [-4.6, 11.21, 56.65], [-4.35, 8.27, 56.56], [3.1, 10.35, 54.36], [-6.84, 10.63, 54.44], [-0.16, 14.17, 54.53], [2.24, 13.39, 54.59], [-4.45, 8.07, 52.25], [-2.21, 10.36, 52.09], [1.3, 9.21, 52.09], [0.51, 12.35, 51.94], [-6.93, 10.36, 49.88], [-0.72, 14.33, 49.73], [2.79, 13.18, 49.73], [3.0, 10.05, 49.57], [-4.35, 8.33, 47.37], [0.6, 12.59, 47.37], [-1.65, 10.18, 47.37], [0.75, 9.41, 47.37], [3.0, 10.05, 45.17], [-0.72, 14.33, 45.01], [2.79, 13.18, 45.01], [-6.93, 10.36, 44.86], [0.51, 12.35, 42.8], [-8.17, 12.34, 42.65], [-4.66, 11.2, 42.65], [-4.45, 8.07, 42.5], [3.09, 10.31, 40.29], [-6.85, 10.61, 40.29], [-0.16, 14.15, 40.29], [2.23, 13.38, 40.29], [-4.45, 8.07, 38.09], [-2.21, 10.36, 37.93], [1.3, 9.21, 37.93], [0.51, 12.35, 37.78], [-6.93, 10.36, 35.72], [-0.72, 14.33, 35.57], [2.79, 13.18, 35.57], [3.0, 10.05, 35.42], [-4.16, 8.6, 33.58], [0.57, 12.54, 33.1], [-1.59, 10.18, 33.14], [0.78, 9.37, 33.11], [3.0, 9.97, 30.74], [-1.03, 14.5, 31.18], [3.35, 12.82, 31.72], [-6.67, 9.84, 30.8], [-5.62, 13.98, 56.77], [3.72, 8.43, 56.71], [7.31, 7.24, 56.65], [-1.37, 16.21, 56.56], [-2.85, 12.33, 54.36], [5.07, 6.66, 54.44], [2.82, 4.25, 54.53], [-3.71, 15.37, 54.59], [-1.47, 16.0, 52.25], [-8.17, 12.34, 52.09], [-4.66, 11.2, 52.09], [3.49, 2.43, 51.94], [4.98, 6.4, 49.88], [2.25, 4.41, 49.73], [-3.17, 15.16, 49.73], [-2.96, 12.04, 49.57], [-1.37, 16.26, 47.37], [3.57, 2.67, 47.37], [-7.6, 12.17, 47.37], [-5.21, 11.39, 47.37], [-2.96, 12.04, 45.17], [2.25, 4.41, 45.01], [-3.17, 15.16, 45.01], [4.98, 6.4, 44.86], [3.49, 2.43, 42.8], [3.74, 8.38, 42.65], [7.25, 7.23, 42.65], [-1.47, 16.0, 42.5], [-2.86, 12.3, 40.29], [5.06, 6.64, 40.29], [2.82, 4.23, 40.29], [-3.72, 15.36, 40.29], [-1.47, 16.0, 38.09], [-8.17, 12.34, 37.93], [-4.66, 11.2, 37.93], [3.49, 2.43, 37.78], [4.98, 6.4, 35.72], [2.25, 4.41, 35.57], [-3.17, 15.16, 35.57], [-2.96, 12.04, 35.42], [-1.25, 16.49, 33.47], [3.44, 2.61, 33.16], [-7.55, 12.15, 33.16], [-5.17, 11.44, 33.24], [-2.95, 12.13, 30.77], [1.49, 4.34, 30.68], [-3.18, 15.46, 31.36], [5.27, 6.66, 30.59]], "largest_force_eV_per_A": 0.057}, "notes_on_the_results": {"warnings": ["Alone, the slab of SrAs has states deep in its gap, as a face that isn't fully reconstructed does. Its bare levels, the dipole and the work may therefore be far from a real surface's, and so may the line-up where the crystals hardly bond.", "In r²SCAN's narrower gaps the two crystals' bands overlap, so charge that passes between them may make the offsets too small.", "The joined cell has rearranged, moving an atom of Te in Te by 2.1 Å, and another search could end elsewhere.", "The crystals have begun to react or mix, and the values include that. These atoms have lost at least half of their shortest bonds to their own crystal, and are bonded to the other: 1 Te of Te (from Te to Sr)."]}, "run_times": ["structure search with the learned potential PET-MAD and D3 (252 atoms): 629 s on 16 vCPUs (AMD EPYC).", "r²SCAN+rVV10 potentials and edges of a bulk crystal in our DFT code, 2 runs (3 to 12 atoms): 4 to 8 s each on 16 vCPUs (AMD EPYC).", "HSE06 band edges of a bulk crystal in our DFT code, 2 runs (3 to 12 atoms): 7 to 22 s each on 16 vCPUs (AMD EPYC).", "r²SCAN+rVV10 relaxation of a slab in our DFT code (252 atoms): 856 s on 60 vCPUs (AMD EPYC).", "r²SCAN+rVV10 single point of a slab in our DFT code (252 atoms): 436 s on 60 vCPUs (Intel Xeon).", "r²SCAN+rVV10 relaxation of a slab in our DFT code, 2 runs (108 to 144 atoms): 161 to 293 s each on 16 vCPUs (AMD EPYC).", "r²SCAN+rVV10 single point of a slab in our DFT code, 2 runs (108 to 144 atoms): 77 to 187 s each on 16 vCPUs (AMD EPYC).", "r²SCAN+rVV10 relaxation of a slab in our DFT code, with no result as it stopped with an error, 2 runs: 591 to 636 s each on 16 vCPUs (Intel Xeon).", "r²SCAN+rVV10 single point of a slab in our DFT code, with no result as it stopped with an error, 2 runs: 548 to 742 s each on 16 vCPUs (Intel Xeon)."]}